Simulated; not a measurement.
{"formula": "CdB2O2(OH)4", "space_group": "C2/c", "property": "effective masses", "method": {"name": "r²SCAN without spin–orbit coupling or phonons, as the bare bands' conductivity masses, averaged over each edge's carriers at 300 K", "program": "The DFT code and BoltzTraP2 26.3.1", "known_error": "In our tests against HSE06 with spin–orbit coupling, r²SCAN's mean masses were 8% off for the electrons of 12 semiconductors and 13% off for the holes of nine, which were mostly too light."}, "notes": ["A carrier's mass is the harmonic mean over directions.", "The distance to the next band is the least at one k-point, among the states within 0.1 eV of the edge.", "Coordinates of k are in the reciprocal axes of the conventional cell.", "The remaining notes are on the crystal's structure and ground state.", "The gap in r²SCAN is typically 20 to 30% too narrow, by our tests."], "structure": {"cell": {"a": 9.801, "b": 9.304, "c": 4.465, "beta": 94.45}, "sites": [["Cd", "4e", 0, 0.2083, 0.25], ["H", "8f", 0.1108, 0.4764, 0.3496], ["H", "8f", 0.2024, 0.2857, 0.7201], ["B", "8f", 0.2075, 0.0699, 0.8054], ["O", "8f", 0.1386, 0.4182, 0.1815], ["O", "8f", 0.1432, 0.2031, 0.6866], ["O", "8f", 0.1653, 0.0513, 0.112]], "relaxed_in": "r²SCAN", "starting_structure": "a guess, made by putting other elements into another crystal's structure, and relaxing or resizing it with learned potentials"}, "values": {"electron_mass_mₑ": 0.52, "electron_masses_by_direction_mₑ": {"at 7° from the normal to the bc plane": 0.44, "along b": 0.56, "at 7° from c": 0.59}, "electron_density_of_states_mass_mₑ": 0.52, "effective_density_of_conduction_states_at_300_K_per_cm3": 9.3e+18, "conduction_bottom_at": "Γ", "distance_to_the_next_conduction_band_eV": 1.61, "hole_mass_mₑ": 1.5, "hole_masses_by_direction_mₑ": {"at 11° from a": 0.78, "along b": 2.1, "at 11° from the normal to the ab plane": 4.1}, "hole_density_of_states_mass_mₑ": 2.3, "effective_density_of_valence_states_at_300_K_per_cm3": 8.8e+19, "valence_top_at": "zone-boundary point k = (1, 0, 0)", "distance_to_the_next_valence_band_eV": 0.13}, "ground_state": {"method": "r²SCAN", "program": "dft", "energy_above_hull_meV_per_atom": 4, "magnetic_order": "none"}, "run_times": {"this_property": ["r²SCAN single point with band energies, 5 runs (26 atoms, 48 k-points): from 6 s (bands at 76 k-points) to 15 s (bands at 256 k-points) on 16 vCPUs, summing to 60 s.", "BoltzTraP2, band interpolation and Boltzmann transport (26 atoms, 5 bands, 591 irreducible k-points): 9 s on 4 vCPUs (Intel Xeon).", "Together these used 17 vCPU-minutes."]}}